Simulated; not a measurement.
{"formula": "Ag2SiAs2", "space_group": "I-42d", "property": "Raman spectrum", "method": {"name": "harmonic modes at Γ, from force constants, Born charges and Raman tensors by perturbation theory in r²SCAN, with Placzek's formula for a powder's areas at 532 nm and 300 K, off resonance", "program": "The DFT code, with our own scripts for the modes, their symmetries and their areas", "known_error": "In our tests on 40 insulators, half of 110 measured Raman lines were met within 1.4%, and nine in ten within 7%; none of those crystals had an imaginary mode at Γ."}, "notes": ["Strongest means of largest area. Widths aren't calculated, and a narrow line may stand taller.", "Only a few kinds of bond are examined in naming a mode's motion, so it may also stretch others.", "Stability away from Γ wasn't calculated."], "caution": "Some of these results are doubtful; see the notes after them.", "structure": {"cell": {"a": 6.812, "c": 8.878}, "sites": [["Ag", "8d", 0.4434, 0.25, 0.125], ["Si", "4a", 0, 0, 0], ["As", "8d", 0.8255, 0.25, 0.125]], "relaxed_in": "r²SCAN", "starting_structure": "a guess, made by putting other elements into another crystal's structure, and relaxing or resizing it with learned potentials"}, "values": {"lines_allowed_by_symmetry": 16, "strongest_line_cm-1": null, "strongest_line_percent_of_area": null, "strongest_line_efficiency_1e-9_per_cm_per_sr": null, "total_efficiency_1e-9_per_cm_per_sr": null, "lines": [{"frequency_cm-1": 21, "symmetry": "B2", "area_percent_of_strongest": null, "kinetic_energy_and_motion": "Ag 97%"}, {"frequency_cm-1": 22, "symmetry": "E", "area_percent_of_strongest": null, "kinetic_energy_and_motion": "Ag 88%"}, {"frequency_cm-1": 80, "symmetry": "B1", "area_percent_of_strongest": null, "kinetic_energy_and_motion": "Ag 84%"}, {"frequency_cm-1": 91, "symmetry": "B2", "area_percent_of_strongest": null, "kinetic_energy_and_motion": "As 48%, Si 27%, Ag 25%"}, {"frequency_cm-1": 92, "symmetry": "A1", "area_percent_of_strongest": null, "kinetic_energy_and_motion": "Ag 93%"}, {"frequency_cm-1": 94, "symmetry": "E", "area_percent_of_strongest": null, "kinetic_energy_and_motion": "Ag 58%, As 32%"}, {"frequency_cm-1": 105, "symmetry": "E", "area_percent_of_strongest": null, "kinetic_energy_and_motion": "Ag 73%, As 21%"}, {"frequency_cm-1": 151, "symmetry": "E", "area_percent_of_strongest": null, "kinetic_energy_and_motion": "As 94%"}, {"frequency_cm-1": 175, "symmetry": "B2", "area_percent_of_strongest": null, "kinetic_energy_and_motion": "As 75%, Ag 23%"}, {"frequency_cm-1": 185, "symmetry": "E", "area_percent_of_strongest": null, "kinetic_energy_and_motion": "As 66%, Ag 25%"}, {"frequency_cm-1": 198, "symmetry": "A1", "area_percent_of_strongest": null, "kinetic_energy_and_motion": "As 93%"}, {"frequency_cm-1": 203, "symmetry": "B1", "area_percent_of_strongest": null, "kinetic_energy_and_motion": "As 73%, Ag 16%"}, {"frequency_cm-1": 338, "symmetry": "B1", "area_percent_of_strongest": null, "kinetic_energy_and_motion": "Si 87%; stretches Si–As"}, {"frequency_cm-1": 343, "symmetry": "B2", "area_percent_of_strongest": null, "kinetic_energy_and_motion": "Si 62%, As 37%; stretches Si–As"}, {"frequency_cm-1": 392, "symmetry": "E", "area_percent_of_strongest": null, "kinetic_energy_and_motion": "Si 83%, As 17%; stretches Si–As"}, {"frequency_cm-1": 411, "symmetry": "E", "area_percent_of_strongest": null, "kinetic_energy_and_motion": "Si 79%, As 21%; stretches Si–As"}], "optical_modes_by_where_symmetry_allows_them": {"Raman": "2A1 + 3B1", "Raman and infrared": "4B2 + 7E", "neither Raman nor infrared": "4A2"}, "mean_electronic_permittivity": 14.0}, "ground_state": {"method": "r²SCAN", "program": "dft", "energy_above_hull_meV_per_atom": 56, "magnetic_order": "none"}, "notes_on_the_results": {"notes": ["In r²SCAN the least direct gap is only 0.37 eV, under our limit of 0.7 eV, below which a response of third order depends strongly on the gap, and may not be converged. So the lines' areas are unsettled, and nothing that rests on them counts as a value.", "Its lines under 50 cm⁻¹ aren't counted among the strongest, in the shares or in the efficiencies. They lie close to the laser's own line, and their areas go nearly as the inverse square of an unsure frequency. As calculated, and in percent of the strongest line above 50 cm⁻¹, those areas are 73 at 21 and 12 at 22 cm⁻¹.", "By the unsettled areas, the line of largest area above 50 cm⁻¹, at 198 cm⁻¹ and of symmetry A1, has an efficiency of 10181 × 10⁻⁹ per cm and steradian, and 51% of the area of all the transverse lines above 50 cm⁻¹. Together, they have 20139 × 10⁻⁹ per cm and steradian.", "In the vibration at 198 cm⁻¹, with the largest move of an atom taken as 0.1 Å, the first-order changes of length include +0.05 Å for Si–As (2.35 Å long) and −0.12 to −0.01 Å for Ag–As (2.60 to 2.63 Å long, and changing most at 2.60).", "With a least direct gap of only 0.37 eV in r²SCAN, the Raman strengths are rough, and in our test a gap of 1.2 eV gave ZnO the wrong strongest line. They grow fast as a gap narrows, so any error in the gap shows in them, and a laser of 2.33 eV that is near the real gap, or above it, gives other strengths, by resonance.", "An imaginary frequency means that in r²SCAN the crystal would distort along that vibration. Moving the atoms along the vibration at 38i cm⁻¹ would lower the space group to I-4.", "Polar modes are given at their transverse frequencies, with only the Raman area that is scattered within about 15 cm⁻¹ of those. Their longitudinal and oblique waves scatter at other frequencies, up to 424 cm⁻¹, and are left out of the lines, the total and the shares.", "An imaginary mode, A2 at 38i cm⁻¹, isn't Raman-active, and so isn't among the lines.", "The remaining notes are on the crystal's structure and ground state.", "In r²SCAN, a gap as narrow as this crystal's is often half the real one, or less."]}, "run_times": {"this_property": ["r²SCAN DFPT Γ-point phonons, permittivity and Born charges with their ground state (10 atoms, 192 k-points, further k-points of its own for the field's response): 2.2 min on 16 vCPUs (Intel Xeon).", "r²SCAN DFPT Raman tensors and χ⁽²⁾ with their ground state (10 atoms, 4×4×4 k-mesh, 7×7×7 k-mesh for the density and further k-points of its own for the field's response): 12 min on 16 vCPUs (Intel Xeon).", "Together these used 3.9 vCPU-hours."]}}